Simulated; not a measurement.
{"subject": "Diffusion of C as an interstitial along the (113) twin boundary of TiSi2 (C54)", "series": ["Interstitials diffusing along the (113) twin boundary of TiSi2 (C54), in which the moving element changes", "Diffusion of C as an interstitial along grain boundaries of TiSi2 (C54), in which the boundary changes"], "method": "Plane-wave PAW r²SCAN, at a cutoff of 390 eV, with no spin–orbit coupling, zero-point energy, tunnelling or entropy. The periodic cell has 144 sites and one defect, 8.3 Å from its images. Its size is fixed, as are the atoms at its second boundary, 14.3 Å away. The perfect crystal's cell has 96 sites, and meshes that are about as dense. A learned potential proposed the defect's forms and the hops between them, some of several atoms at once, within about 4.5 Å of the boundary. An optimiser of ours then relaxed on r²SCAN's forces the forms that might be lowest, and the forms and saddles of the lowest routes, aiming at 0.03 eV/Å, on 5 k-points and with a Gaussian smearing of 0.25 eV. Those runs had no spin. Hops in which atoms pass from site to site in a ring round the cell, or that take an antisite about half its width from the rest of the defect, were left out. Each relaxed hop was traced from end to end, in steps that move no atom by more than about 1 Å, so a short one may have no points but its ends and its top. No frequencies were calculated. Each energy is a single point on 28 k-points, with a search for lower electronic states, extrapolated from a smearing of 0.15 eV. There the program solves a few k-points and interpolates to the rest, and the search's trials take a coarser mesh. The other methods are such single points on r²SCAN's deciding structures, on 28 k-points, scaled to their own volume of TiSi2: PBEsol (390 eV, lengths × 0.996) and RPBE (390 eV, lengths × 1.0114). Lengths, charges and moments are r²SCAN's. A route is a chain of hops that carries C on without end, at least partly along the named direction, and its migration barrier is its highest point over that defect's lowest form. Each migration barrier counts from the lowest state in its own cell, so where the boundary binds the mover it can have a higher one than the crystal and still carry more.", "known_errors": "In random cases without a gap, a second search, twice as hard and on another potential, changed the easiest direction's value by 0.03 eV on average (2% of the mean value), and by over 0.1 eV in 4 of 32, and the other direction's by 0.02 eV on average (1% of the mean value), and by over 0.1 eV in 3 of 32. In tests, mostly of metals' grain boundaries, a new search in a cell of about twice the area changed the easiest direction's value by 0.15 eV on average (8% of the mean value), and by over 0.1 eV in 7 of 12, and the other direction's by 0.13 eV on average (6% of the mean value), and by over 0.1 eV in 3 of 11. One ordered boundary or interface at 0 K isn't a real one, which is more disordered and has many routes.", "lab_check": "Too few measurements could be compared to pass or fail our migration barriers in conducting compounds. The mean error of r²SCAN was 1.56 eV for 3 loosely measured activation energies of guests in films of TiN (205% of their size, with all of ours too high). Such measurements disagree widely, and a film may have open gaps between its grains.", "clean_boundary": {"method": "r²SCAN", "crystal": "C54", "disorientation_deg": 68.98, "energy_J_m2": 1.369, "excess_volume_A": 0.21, "roomiest_hole_radius_A": 2.13, "roomiest_hole_radius_in_the_bulk_A": 1.74, "repeat_in_coincidence_cells": 1, "found_by": "A search of 7,218 trials on interatomic potentials, ranked by the learned PET-MAD, varied the grains' slide, the boundary's number of atoms and its repeat, at the crystal's composition. r²SCAN relaxed the lowest candidates, and this is the lowest of those that ended soundly, or the simplest that ties with it. Another form lies within 3% of its energy."}, "in_the_perfect_crystal": [{"defect": "C as an interstitial", "searched": {"PET-MAD": {"starts": 45, "forms": 7, "paths": 231}, "r²SCAN": {"forms": 3, "paths": 7, "further_tops_looked_at": 30}}, "forms": [{"form": "A", "C": {"neighbours_A": {"Si": [1.91, 1.91, 2.01, 2.01]}, "next_atom_beyond_those_A": 2.51, "Voronoi_volume_A3": 8.9, "Bader_charge_e": -2.71}, "over_the_lowest_form_eV": {"r²SCAN": 0.0}}, {"form": "B", "C": {"neighbours_A": {"Si": [1.85, 1.99, 2.02], "Ti": [1.92]}, "next_atom_beyond_those_A": 2.43, "Voronoi_volume_A3": 9.4, "Bader_charge_e": -2.38}, "over_the_lowest_form_eV": {"r²SCAN": 0.9}}], "main_hops": [{"hop": 1, "between_forms": ["B", "B"], "atoms_that_move_A": [["C", 1.33]], "C_at_the_top": {"neighbours_A": {"Si": [1.79, 2.2, 2.33], "Ti": [1.89, 2.34, 2.35]}, "next_atom_beyond_those_A": 2.77, "Voronoi_volume_A3": 9.6, "Bader_charge_e": -1.97}, "top_over_its_two_ends_eV": {"r²SCAN": [0.04, 0.04]}, "top_over_the_lowest_form_eV": {"r²SCAN": 0.93}}, {"hop": 2, "between_forms": ["A", "B"], "atoms_that_move_A": [["C", 1.19]], "C_at_the_top": {"neighbours_A": {"Si": [1.89, 1.89, 2.0], "Ti": [2.0]}, "next_atom_beyond_those_A": 2.35, "Voronoi_volume_A3": 9.4, "Bader_charge_e": -2.46}, "top_over_its_two_ends_eV": {"r²SCAN": [0.98, 0.08]}, "top_over_the_lowest_form_eV": {"r²SCAN": 0.98}}], "lowest_route_in_any_direction": {"hops_in_a_repeat": 6, "repeat_A": 4.78, "highest_hop": 2, "migration_barrier_eV": {"r²SCAN": 0.98, "PBEsol": 0.94, "RPBE": 0.84}}}], "at_the_boundary": [{"defect": "C as an interstitial", "searched": {"PET-MAD": {"starts": 224, "forms": 89, "paths": 659}, "r²SCAN": {"forms": 12, "paths": 12, "further_tops_looked_at": 34}}, "forms": [{"form": "A", "C": {"height_A": 0.48, "neighbours_A": {"Si": [1.88, 1.98], "Ti": [2.03, 2.07, 2.3]}, "next_atom_beyond_those_A": 2.69, "Voronoi_volume_A3": 9.6, "Bader_charge_e": -2.25}, "over_the_lowest_form_eV": {"r²SCAN": 0.0}}, {"form": "B", "C": {"height_A": 0.41, "neighbours_A": {"Si": [1.85, 2.15], "Ti": [1.99, 2.18, 2.22]}, "next_atom_beyond_those_A": 2.73, "Voronoi_volume_A3": 10.4, "Bader_charge_e": -2.04}, "over_the_lowest_form_eV": {"r²SCAN": 0.47}}, {"form": "C", "C": {"height_A": 0.37, "neighbours_A": {"Si": [1.85, 2.05], "Ti": [2.01, 2.19, 2.24]}, "next_atom_beyond_those_A": 3.16, "Voronoi_volume_A3": 11.3, "Bader_charge_e": -2.13}, "atoms_between_sites": ["C", "Si", "Si", "Si", "Si"], "host_atoms_well_off_their_sites": 3, "over_the_lowest_form_eV": {"r²SCAN": 0.62}}, {"form": "D", "C": {"height_A": 0.36, "neighbours_A": {"Si": [1.84, 1.84, 1.89], "Ti": [2.04, 2.09]}, "next_atom_beyond_those_A": 2.91, "Voronoi_volume_A3": 9.0, "Bader_charge_e": -2.72}, "over_the_lowest_form_eV": {"r²SCAN": 0.67}}, {"form": "E", "C": {"height_A": 0.1, "neighbours_A": {"Si": [1.8, 1.85], "Ti": [2.0, 2.29, 2.32]}, "next_atom_beyond_those_A": 3.05, "Voronoi_volume_A3": 10.5, "Bader_charge_e": -2.4}, "atoms_between_sites": ["C", "Si"], "host_atoms_well_off_their_sites": 1, "over_the_lowest_form_eV": {"r²SCAN": 0.93}}, {"form": "F", "C": {"height_A": 2.03, "neighbours_A": {"Si": [1.82, 1.89], "Ti": [1.96, 2.21, 2.39]}, "next_atom_beyond_those_A": 3.01, "Voronoi_volume_A3": 10.2, "Bader_charge_e": -2.31}, "atoms_between_sites": ["C", "Si"], "over_the_lowest_form_eV": {"r²SCAN": 0.98}}, {"form": "G", "C": {"height_A": 0.19, "neighbours_A": {"Si": [1.8, 1.83], "Ti": [2.03, 2.17, 2.36]}, "next_atom_beyond_those_A": 2.87, "Voronoi_volume_A3": 10.2, "Bader_charge_e": -2.45}, "atoms_between_sites": ["C", "Si"], "host_atoms_well_off_their_sites": 1, "over_the_lowest_form_eV": {"r²SCAN": 1.29}}, {"form": "H", "C": {"height_A": 1.29, "neighbours_A": {"Si": [1.82, 1.92, 1.97]}, "next_atom_beyond_those_A": 2.32, "Voronoi_volume_A3": 10.1, "Bader_charge_e": -2.53}, "atoms_between_sites": ["C", "Si"], "host_atoms_well_off_their_sites": 1, "over_the_lowest_form_eV": {"r²SCAN": 1.41}}], "main_hops": [{"hop": 1, "between_forms": ["C", "B"], "atoms_that_move_A": [["Si", 1.58], ["Si", 1.16], ["Si", 0.81]], "Si_at_the_top": {"height_A": 0.46, "neighbours_A": {"Si": [2.39, 2.46, 2.58, 2.6], "Ti": [2.51, 2.56, 2.57]}, "next_atom_beyond_those_A": 3.09, "Voronoi_volume_A3": 14.8, "Bader_charge_e": -0.54}, "top_over_its_two_ends_eV": {"r²SCAN": [0.36, 0.52]}, "top_over_the_lowest_form_eV": {"r²SCAN": 0.99}}, {"hop": 2, "between_forms": ["A", "B"], "atoms_that_move_A": [["C", 2.36]], "C_at_the_top": {"height_A": 0.12, "neighbours_A": {"Si": [1.91, 1.97, 2.28], "Ti": [2.01, 2.08, 2.4]}, "next_atom_beyond_those_A": 3.14, "Voronoi_volume_A3": 10.2, "Bader_charge_e": -2.36}, "top_over_its_two_ends_eV": {"r²SCAN": [1.05, 0.58]}, "top_over_the_lowest_form_eV": {"r²SCAN": 1.05}}, {"hop": 3, "between_forms": ["E", "B"], "atoms_that_move_A": [["C", 1.89], ["Si", 0.91]], "C_at_the_top": {"height_A": 0.42, "neighbours_A": {"Si": [1.94, 2.01, 2.34], "Ti": [2.03, 2.17, 2.27]}, "next_atom_beyond_those_A": 2.74, "Voronoi_volume_A3": 9.8, "Bader_charge_e": -2.18}, "top_over_its_two_ends_eV": {"r²SCAN": [0.4, 0.86]}, "top_over_the_lowest_form_eV": {"r²SCAN": 1.32}}, {"hop": 4, "between_forms": ["D", "C"], "atoms_that_move_A": [["C", 2.81], ["Si", 1.23], ["Si", 1.17], ["Si", 0.87]], "C_at_the_top": {"height_A": 0.41, "neighbours_A": {"Si": [1.94, 1.95]}, "next_atom_beyond_those_A": 2.17, "Voronoi_volume_A3": 10.8, "Bader_charge_e": -2.05}, "top_over_its_two_ends_eV": {"r²SCAN": [0.92, 0.97]}, "top_over_the_lowest_form_eV": {"r²SCAN": 1.59}}, {"hop": 5, "between_forms": ["A", "D"], "atoms_that_move_A": [["C", 2.18]], "C_at_the_top": {"height_A": 0.76, "neighbours_A": {"Si": [1.85, 1.94, 2.17, 2.31], "Ti": [2.1, 2.28]}, "next_atom_beyond_those_A": 2.77, "Voronoi_volume_A3": 9.6, "Bader_charge_e": -2.45}, "top_over_its_two_ends_eV": {"r²SCAN": [1.59, 0.93]}, "top_over_the_lowest_form_eV": {"r²SCAN": 1.59}}, {"hop": 6, "between_forms": ["A", "F"], "atoms_that_move_A": [["C", 2.13]], "C_at_the_top": {"height_A": 1.71, "neighbours_A": {"Si": [1.8, 1.8]}, "next_atom_beyond_those_A": 2.15, "Voronoi_volume_A3": 10.2, "Bader_charge_e": -2.51}, "top_over_its_two_ends_eV": {"r²SCAN": [1.68, 0.71]}, "top_over_the_lowest_form_eV": {"r²SCAN": 1.68}}, {"hop": 7, "between_forms": ["H", "F"], "atoms_that_move_A": [["C", 1.68], ["Si", 0.83]], "C_at_the_top": {"height_A": 1.64, "neighbours_A": {"Si": [1.8, 1.99], "Ti": [2.11]}, "next_atom_beyond_those_A": 2.44, "Voronoi_volume_A3": 10.8, "Bader_charge_e": -2.12}, "top_over_its_two_ends_eV": {"r²SCAN": [0.35, 0.78]}, "top_over_the_lowest_form_eV": {"r²SCAN": 1.76}}, {"hop": 8, "between_forms": ["G", "H"], "atoms_that_move_A": [["C", 2.7], ["Si", 0.86]], "C_at_the_top": {"height_A": 0.53, "neighbours_A": {"Si": [1.86, 1.98, 2.01, 2.47], "Ti": [1.96, 2.35]}, "next_atom_beyond_those_A": 3.01, "Voronoi_volume_A3": 9.6, "Bader_charge_e": -2.42}, "top_over_its_two_ends_eV": {"r²SCAN": [0.59, 0.47]}, "top_over_the_lowest_form_eV": {"r²SCAN": 1.87}}], "lowest_route_along_[1-10]": {"hops_in_a_repeat": 4, "repeat_A": {"[1-10]": 4.76, "normal to [1-10]": 0.0}, "highest_hop": 5, "migration_barrier_eV": {"r²SCAN": 1.59, "PBEsol": 1.69, "RPBE": 1.61}}, "lowest_route_along_the_normal_to_[1-10]": {"hops_in_a_repeat": 6, "repeat_A": {"[1-10]": 3.6, "normal to [1-10]": 7.52}, "highest_hop": 8, "migration_barrier_eV": {"r²SCAN": 1.87, "PBEsol": 1.88, "RPBE": 1.73}}}], "result": {"in the perfect crystal": {"migration_barrier_eV": {"r²SCAN": 0.98, "PBEsol": 0.94, "RPBE": 0.84}}, "along [1-10]": {"migration_barrier_eV": {"r²SCAN": 1.59, "PBEsol": 1.69, "RPBE": 1.61}}, "along the normal to [1-10]": {"migration_barrier_eV": {"r²SCAN": 1.87, "PBEsol": 1.88, "RPBE": 1.73}}, "segregation_energy_eV_negative_if_bound": {"r²SCAN": -1.82, "PBEsol": -1.83, "RPBE": -1.78}, "easiest_top_over_the_lowest_state_in_the_perfect_crystal_eV": {"r²SCAN": -0.23, "PBEsol": -0.13, "RPBE": -0.17}, "easiest_direction_less_the_perfect_crystal_eV": {"r²SCAN": 0.62, "PBEsol": 0.75, "RPBE": 0.77}, "agreement": "The methods agree on the sign. In r²SCAN, PBEsol and RPBE the migration barrier is higher along the boundary. They span 0.15 eV, or 19% of the largest.", "with_the_segregation_energy_counted": {"about": "That difference plus the segregation energy is the change in the activation energy of the flux that this defect carries, while it's dilute and in equilibrium with the perfect crystal. A strongly bound one soon fills its sites, and then gains less. Another defect may carry more.", "easiest_direction_less_the_perfect_crystal_eV": {"r²SCAN": -1.2, "PBEsol": -1.08, "RPBE": -1.01}, "agreement": "The methods agree on the sign. In r²SCAN, PBEsol and RPBE that flux has a lower activation energy along the boundary. They span 0.19 eV, or 16% of the largest."}, "log10_rates": {"about": "The common logarithm of (kT/h) exp(−E/kT), per second, with that migration barrier as E. The prefactor is assumed, and entropies and correlation are left out, so it may be off by a few powers of ten. It's for a defect that is already there.", "at_100_C": {"easiest direction": {"r²SCAN": -8.6, "PBEsol": -9.9, "RPBE": -8.9, "spread": 1.3}, "perfect crystal": {"r²SCAN": -0.3, "PBEsol": 0.2, "RPBE": 1.5, "spread": 1.8}}, "at_400_C": {"easiest direction": {"r²SCAN": 1.2, "PBEsol": 0.5, "RPBE": 1.1, "spread": 0.7}, "perfect crystal": {"r²SCAN": 5.8, "PBEsol": 6.1, "RPBE": 6.9, "spread": 1.1}}}}, "structures": {"of": "C as an interstitial, at the boundary, relaxed in r²SCAN", "cell_A": [[9.5151, 0.0, 0.0], [3.6002, 7.5218, 0.0], [0.0, 0.0, 28.5201]], "boundary_at_z_A": 14.26, "symbols": "Si Si Si Ti Ti Si Si Ti Si Ti Si Si Si Ti Ti Si Si Ti Si Ti Si Si Si Si Ti Ti Si Si Si Si Ti Ti Si Si Si Si Ti Ti Si Si Si Si Ti Ti Si Si Si Si Ti Si Ti Si Si Si Ti Ti Si Si Si Si Ti Ti Si Si Si Si Ti Ti Si Si Si Si Ti Ti Si Si Si Si Ti Ti Si Si Si Si Si Si Ti Ti Si Si Si Si Ti Ti Si Si Si Si Ti Ti Si Si Si Si Ti Ti Si Si Si Si Ti Si Ti Si Si Si Ti Ti Si Si Si Si Ti Ti Si Si Si Si Ti Ti Si Si Si Si Ti Ti Si Si Si Si Ti Ti Si Si C", "lowest_form_A": [[0.09, 6.03, 0.62], [2.33, 2.71, 0.8], [2.41, 7.12, 0.99], [-0.02, 3.61, 1.32], [1.09, 0.76, 1.96], [1.09, 3.11, 26.73], [-0.12, 5.99, 26.88], [3.6, 1.86, 27.32], [1.19, 0.91, 28.02], [2.4, 4.92, 28.02], [4.85, 6.03, 0.62], [7.09, 2.71, 0.8], [7.17, 7.12, 0.99], [4.74, 3.61, 1.32], [5.85, 0.76, 1.96], [5.85, 3.11, 26.73], [4.64, 5.99, 26.88], [8.36, 1.86, 27.32], [5.94, 0.91, 28.02], [7.16, 4.92, 28.02], [2.35, 4.87, 2.13], [3.52, 1.89, 2.76], [0.03, 5.92, 3.01], [1.17, 3.07, 3.5], [2.38, 7.05, 3.66], [3.53, 4.16, 4.3], [1.12, 0.72, 4.49], [1.17, 5.31, 5.12], [3.57, 1.81, 5.26], [3.6, 6.42, 5.83], [1.17, 2.95, 6.04], [2.35, 0.04, 6.62], [3.53, 4.11, 6.84], [-0.05, 1.2, 7.41], [1.21, 5.21, 7.6], [2.4, 2.31, 8.16], [3.57, 6.36, 8.37], [-0.0, 3.45, 8.98], [2.33, -0.0, 9.16], [2.35, 4.6, 9.77], [0.02, 1.08, 9.91], [0.04, 5.71, 10.5], [2.37, 2.26, 10.68], [2.38, 6.82, 11.27], [-0.01, 3.45, 11.56], [1.22, 0.47, 12.04], [2.46, 4.4, 12.34], [3.69, 1.52, 12.61], [0.01, 5.64, 13.04], [2.28, 6.7, 13.71], [1.21, 2.56, 13.76], [3.55, 1.53, 14.87], [1.19, 4.79, 15.09], [1.19, 0.26, 15.27], [3.64, 4.04, 15.56], [2.49, 6.76, 16.27], [1.25, 2.64, 16.41], [0.06, 5.62, 17.06], [3.56, 1.6, 17.29], [2.43, 4.46, 17.78], [1.23, 0.47, 17.96], [0.07, 3.36, 18.58], [2.48, 6.8, 18.81], [2.44, 2.21, 19.4], [0.04, 5.71, 19.56], [0.01, 1.1, 20.13], [2.43, 4.57, 20.33], [1.25, 7.47, 20.92], [0.07, 3.41, 21.13], [3.65, 6.32, 21.71], [2.38, 2.31, 21.9], [1.2, 5.21, 22.45], [0.03, 1.15, 22.67], [3.6, 4.07, 23.27], [1.28, 7.52, 23.46], [1.25, 2.9, 24.08], [3.58, 6.43, 24.22], [3.56, 1.8, 24.79], [1.25, 5.25, 24.98], [1.2, 0.7, 25.59], [3.62, 4.06, 25.83], [2.4, 7.06, 26.38], [7.1, 4.87, 2.13], [8.28, 1.89, 2.76], [4.79, 5.92, 3.01], [5.93, 3.07, 3.5], [7.14, 7.05, 3.66], [8.29, 4.16, 4.3], [5.88, 0.71, 4.49], [5.93, 5.31, 5.12], [8.33, 1.81, 5.26], [8.35, 6.42, 5.83], [5.93, 2.95, 6.04], [7.11, 0.05, 6.62], [8.29, 4.11, 6.84], [4.7, 1.19, 7.41], [5.98, 5.21, 7.61], [7.16, 2.31, 8.17], [8.32, 6.36, 8.38], [4.75, 3.44, 8.98], [7.07, -0.01, 9.16], [7.1, 4.61, 9.8], [4.79, 1.08, 9.93], [4.8, 5.71, 10.47], [7.12, 2.25, 10.71], [7.16, 6.82, 11.31], [4.73, 3.43, 11.55], [5.94, 0.46, 12.1], [7.28, 4.41, 12.44], [8.49, 1.5, 12.62], [4.73, 5.66, 13.03], [7.18, 6.64, 13.75], [5.95, 2.62, 13.75], [8.3, 1.52, 14.88], [6.08, 4.82, 15.05], [5.94, 0.39, 15.23], [8.39, 3.89, 15.63], [7.28, 6.77, 16.22], [6.02, 2.65, 16.4], [4.92, 5.61, 17.1], [8.32, 1.61, 17.3], [7.18, 4.46, 17.79], [5.98, 0.47, 17.93], [4.83, 3.36, 18.58], [7.24, 6.81, 18.77], [7.19, 2.2, 19.41], [4.78, 5.71, 19.57], [4.77, 1.1, 20.12], [7.19, 4.57, 20.33], [6.01, 7.47, 20.91], [4.83, 3.41, 21.13], [8.41, 6.32, 21.7], [7.14, 2.31, 21.9], [5.96, 5.21, 22.45], [4.79, 1.15, 22.66], [8.36, 4.07, 23.27], [6.04, 7.52, 23.45], [6.0, 2.9, 24.08], [8.34, 6.44, 24.21], [8.31, 1.8, 24.79], [6.0, 5.25, 24.98], [5.96, 0.7, 25.59], [8.37, 4.06, 25.83], [7.16, 7.06, 26.38], [3.77, 6.18, 14.74]], "top_of_the_easiest_route_A": [[0.09, 6.03, 0.62], [2.33, 2.71, 0.8], [2.41, 7.12, 0.99], [-0.02, 3.61, 1.32], [1.09, 0.76, 1.96], [1.09, 3.11, 26.73], [-0.12, 5.99, 26.88], [3.6, 1.86, 27.32], [1.19, 0.91, 28.02], [2.4, 4.92, 28.02], [4.85, 6.03, 0.62], [7.09, 2.71, 0.8], [7.17, 7.12, 0.99], [4.74, 3.61, 1.32], [5.85, 0.76, 1.96], [5.85, 3.11, 26.73], [4.64, 5.99, 26.88], [8.36, 1.86, 27.32], [5.94, 0.91, 28.02], [7.16, 4.92, 28.02], [2.34, 4.87, 2.13], [3.52, 1.89, 2.76], [0.02, 5.92, 3.01], [1.16, 3.07, 3.51], [2.37, 7.05, 3.66], [3.52, 4.15, 4.3], [1.1, 0.71, 4.49], [1.15, 5.31, 5.12], [3.55, 1.8, 5.26], [3.58, 6.42, 5.83], [1.15, 2.94, 6.04], [2.33, 0.04, 6.62], [3.5, 4.1, 6.84], [-0.08, 1.19, 7.42], [1.19, 5.19, 7.62], [2.37, 2.3, 8.16], [3.54, 6.35, 8.38], [-0.04, 3.43, 9.01], [2.28, -0.01, 9.15], [2.31, 4.6, 9.8], [-0.02, 1.06, 9.93], [0.01, 5.68, 10.52], [2.32, 2.25, 10.69], [2.36, 6.79, 11.31], [-0.06, 3.42, 11.6], [1.15, 0.44, 12.07], [2.47, 4.38, 12.46], [3.65, 1.56, 12.61], [-0.1, 5.61, 13.1], [2.3, 6.6, 13.75], [1.21, 2.52, 13.78], [3.52, 1.53, 14.89], [1.31, 4.77, 15.05], [1.25, 0.36, 15.38], [3.73, 3.97, 15.56], [2.54, 6.73, 16.25], [1.39, 2.66, 16.46], [0.16, 5.63, 17.05], [3.64, 1.58, 17.3], [2.5, 4.47, 17.78], [1.27, 0.49, 18.01], [0.11, 3.37, 18.58], [2.52, 6.82, 18.79], [2.5, 2.23, 19.41], [0.06, 5.72, 19.55], [0.04, 1.11, 20.14], [2.46, 4.58, 20.33], [1.28, 7.48, 20.91], [0.1, 3.42, 21.13], [3.68, 6.34, 21.71], [2.4, 2.32, 21.9], [1.23, 5.22, 22.46], [0.05, 1.16, 22.67], [3.63, 4.08, 23.27], [1.29, 7.52, 23.45], [1.26, 2.91, 24.08], [3.59, 6.44, 24.22], [3.57, 1.8, 24.78], [1.25, 5.26, 24.99], [1.22, 0.7, 25.59], [3.62, 4.06, 25.83], [2.4, 7.06, 26.38], [7.1, 4.87, 2.13], [8.28, 1.89, 2.76], [4.78, 5.92, 3.01], [5.92, 3.06, 3.51], [7.12, 7.05, 3.67], [8.28, 4.15, 4.3], [5.86, 0.71, 4.49], [5.91, 5.31, 5.11], [8.31, 1.8, 5.27], [8.34, 6.41, 5.84], [5.91, 2.94, 6.04], [7.08, 0.04, 6.63], [8.27, 4.1, 6.85], [4.68, 1.18, 7.41], [5.94, 5.2, 7.6], [7.13, 2.29, 8.17], [8.3, 6.35, 8.38], [4.72, 3.44, 8.98], [7.04, -0.02, 9.18], [7.07, 4.59, 9.74], [4.74, 1.07, 9.92], [4.77, 5.7, 10.49], [7.08, 2.24, 10.71], [7.11, 6.81, 11.27], [4.71, 3.43, 11.53], [5.91, 0.4, 12.06], [7.15, 4.41, 12.28], [8.43, 1.47, 12.62], [4.74, 5.63, 13.09], [7.18, 6.83, 13.69], [5.95, 2.49, 13.67], [8.38, 1.4, 14.89], [6.54, 4.6, 14.72], [5.99, 0.37, 15.31], [8.56, 3.76, 15.78], [7.31, 6.71, 16.17], [6.1, 2.65, 16.37], [4.93, 5.67, 17.1], [8.36, 1.57, 17.31], [7.21, 4.48, 17.77], [6.03, 0.46, 17.96], [4.88, 3.39, 18.55], [7.29, 6.81, 18.76], [7.22, 2.21, 19.41], [4.81, 5.72, 19.59], [4.81, 1.1, 20.12], [7.21, 4.58, 20.32], [6.05, 7.49, 20.91], [4.85, 3.42, 21.12], [8.44, 6.33, 21.7], [7.16, 2.31, 21.9], [5.99, 5.21, 22.45], [4.81, 1.16, 22.66], [8.38, 4.07, 23.27], [6.05, 7.52, 23.45], [6.02, 2.91, 24.08], [8.35, 6.44, 24.21], [8.33, 1.8, 24.79], [6.01, 5.26, 24.98], [5.97, 0.7, 25.59], [8.38, 4.06, 25.83], [7.16, 7.06, 26.38], [5.45, 6.07, 15.02]]}, "run_times": ["search for forms and paths on the learned potential PET-MAD (145 atoms): 8,040 s on 16 vCPUs (AMD EPYC).", "r²SCAN relaxations of forms, paths and saddles in the DFT code, 60 runs (97 to 145 atoms): 59 to 4,429 s each on 8 vCPUs (AMD EPYC, Intel Xeon).", "search for forms and paths on the learned potential PET-MAD, 26 runs (97 to 145 atoms): 21 to 1,865 s each on 8 vCPUs (AMD EPYC, Intel Xeon).", "r²SCAN single point, with a search for lower electronic states, in the DFT code, 17 runs (144 to 145 atoms): 29 to 39 s each on one H100.", "PBEsol stresses of the perfect crystal, for its lattice, in the DFT code (6 atoms): 76 s on 16 vCPUs (AMD EPYC).", "PBEsol single point, with a search for lower electronic states, in the DFT code, 5 runs (144 to 145 atoms): 22 to 28 s each on one H100.", "RPBE stresses of the perfect crystal, for its lattice, in the DFT code (6 atoms): 59 s on 16 vCPUs (AMD EPYC).", "RPBE single point, with a search for lower electronic states, in the DFT code, 5 runs (144 to 145 atoms): 19 to 25 s each on one H100.", "r²SCAN single point, with a search for lower electronic states, in the DFT code, 5 runs (96 to 97 atoms): 252 to 425 s each on 8 vCPUs (AMD EPYC, AMD EPYC 9755).", "PBEsol single point, with a search for lower electronic states, in the DFT code, 4 runs (96 to 97 atoms): 187 to 397 s each on 8 vCPUs (AMD EPYC).", "RPBE single point, with a search for lower electronic states, in the DFT code, 4 runs (96 to 97 atoms): 163 to 427 s each on 8 vCPUs (AMD EPYC, Intel Xeon)."]}